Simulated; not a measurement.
{"series": "Defects on a site of Zn in zinc-blende ZnSe, at the charge +1", "what_changes": "the guest", "about": "These values are gathered from the members' own records, and the series may have further members that aren't given here. A pair of members is compared in the methods that have both. The methods disagree on it if two put it in opposite orders, each by more than any stated margin, and it's otherwise too close to tell if one is within that margin. Signs are counted likewise. A percentage is null where the mean size is within the margin. Agreement between methods doesn't show that they're right.", "quantities": [{"quantity": "the relaxation volume with the Fermi level tied to the conduction band's edge, in Å³", "methods_and_checks": ["Plane-wave PAW DFT, from supercells' stresses, with each method on its own lattice. Against measurements, and as a share of their mean size, HSE06 missed the volumes of 12 dopants in Si, Ge, GaAs and diamond by 20% on average, the pressure shifts of 16 levels in Si, Ge, GaAs and InP by 19%, and the traceless dipoles of 6 defects in Si and diamond by 26%, with every clear sign right. Most of those levels' shifts are largely the band's own. No other host was checked, and so no oxide or nitride."], "members": [{"member": "Al on a site of Zn", "HSE06": 14.6, "DD-r²SCAN": 14.7, "r²SCAN": 14.6}, {"member": "Au on a site of Zn", "HSE06": 19.1, "DD-r²SCAN": 18.8, "r²SCAN": 17.6}, {"member": "Cr on a site of Zn", "HSE06": 15.8, "DD-r²SCAN": 16.0, "r²SCAN": 14.9}, {"member": "Fe on a site of Zn", "HSE06": 15.2, "DD-r²SCAN": 15.2, "r²SCAN": 13.9}, {"member": "Ge on a site of Zn", "HSE06": 23.2, "DD-r²SCAN": 22.9, "r²SCAN": 22.9}, {"member": "In on a site of Zn", "HSE06": 25.6, "DD-r²SCAN": 25.4, "r²SCAN": 25.5}, {"member": "Pb on a site of Zn", "HSE06": 36.1, "DD-r²SCAN": 35.6, "r²SCAN": 35.8}, {"member": "Sc on a site of Zn", "HSE06": 25.7, "DD-r²SCAN": 25.8, "r²SCAN": 25.3}, {"member": "Se on a site of Zn", "HSE06": 27.9, "DD-r²SCAN": 27.5, "r²SCAN": 27.6}, {"member": "Sn on a site of Zn", "HSE06": 32.7, "DD-r²SCAN": 32.3, "r²SCAN": 32.3}, {"member": "Ti on a site of Zn", "HSE06": 20.8, "DD-r²SCAN": 20.9, "r²SCAN": 20.2}], "agreement": {"margin": 0.7, "all methods": {"on_each_member's_sign": {"agree": 11, "disagree": 0}, "on_each_pair's_order": {"agree": 51, "disagree": 0, "too_close_to_tell": 4}}, "DD-r²SCAN against HSE06": {"on_each_member's_sign": {"agree": 11, "disagree": 0}, "on_each_pair's_order": {"agree": 52, "disagree": 0, "too_close_to_tell": 3}, "mean_difference": -0.145, "mean_absolute_difference_as_percent_of_the_mean_size": 1.0, "mean_absolute_difference_in_changes_between_members_as_percent_of_their_mean_size": 3.5}, "r²SCAN against HSE06": {"on_each_member's_sign": {"agree": 11, "disagree": 0}, "on_each_pair's_order": {"agree": 51, "disagree": 0, "too_close_to_tell": 4}, "mean_difference": -0.555, "mean_absolute_difference_as_percent_of_the_mean_size": 2.4, "mean_absolute_difference_in_changes_between_members_as_percent_of_their_mean_size": 6.4}}}]}